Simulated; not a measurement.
{"material": "C2/m Lu₂Si₂O₇(010) on Pnma ThS₂(001)", "family": "junctions of semiconductors and insulators", "design": {"substrate": "ThS2", "film": "Lu2Si2O7", "fit": 1}, "method": "One abrupt interface between two stoichiometric slabs in vacuum, at 0 K, with the film strained to the substrate. Indices are on the axes of each space group's standard setting. Each crystal was relaxed beforehand in r²SCAN+rVV10 in VASP. The learned potential PET-MAD ranked its faces and endings, and with D3 chose the arrangement, and but for magnetic metals and some other magnets set the film's thinning and inner displacements and each slab's far face, which DFT holds as they are. r²SCAN+rVV10 in our DFT code (PAW, 480 eV, dipole correction) relaxed up to 6 Å on each side of the interface, and the same atoms of each slab alone, for up to three pairs of endings. The values are those of the pair with the highest work of separation less the cost of its two cuts, which is the potential's less what the bare slabs gain in DFT. Band edges are those of the unstrained bulk crystals in HSE06, plus any spin–orbit shift from r²SCAN in VASP, lined up by the atoms' potentials in each slab's middle, and followed to the interface along any field there.", "check_against_measurements": {"summary": "The valence offsets were compared with published measurements on 103 pairs, whatever face was measured, and the conduction offsets on 40, many of them derived from measured gaps. They were 0.91 and 0.93 eV off (root mean square). Half of the valence offsets were within 0.38 eV, but 19 missed by over 1 eV, and the worst by 3.9 eV. Sorted afterwards, those with a face that is said to be made neutral by a partly filled plane, or with a warning of a field, did no better than predicting no change, and those with a gap of over 6 eV were about 1.2 eV off. The work and the dipole are unchecked. About a fifth of the library was added after this comparison: most of its magnets, ordered alloys and semimetals, every crystal of over 24 atoms, and those with Pr, Nd or a noble gas.", "properties": {"valence offset": {"bar": "missed, with a mean error in a change of 0.92 eV, against a bar of 0.35 and 1.76 for predicting no change", "least_change_taken_as_resolved": "0.95 eV"}, "conduction offset": {"bar": "missed, with a mean error in a change of 0.70 eV, against a bar of 0.35 and 1.42 for predicting no change", "least_change_taken_as_resolved": "0.95 eV"}}}, "known_limit": "Where our DFT code holds a lanthanide's 4f shell in the core, it uses pslibrary's PAW files with an added f projector. That projector was set by agreement with VASP, so a repeat in VASP isn't wholly independent.", "warnings": ["The 4f electrons of Lu are held in the core, as for a trivalent atom, by pslibrary's PAW files with an added f projector that was set by agreement with VASP.", "Nothing tests how far the two crystals would react in time, or whether this interface could be grown. Other faces, endings or oxygen contents can give very different values."], "substrate": {"formula": "ThS2", "space_group": "Pnma", "lattice_lengths_A": [7.269, 4.285, 8.624], "face": "(001)", "cells_in_the_ending": 1, "outer_planes_before_relaxing": "S, Th at 0.4 Å, S at 0.8 Å, S at 2.0 Å", "on_the_relaxed_bare_face": "each element's outermost atom lies at a depth of 0.0 Å for S and 0.8 Å for Th", "hse06_gap_eV": 1.65, "r2scan_rvv10_gap_without_spin_orbit_coupling_eV": 1.3, "spin_orbit_coupling_included": true, "bare_ionisation_energy_eV": 5.47, "bare_electron_affinity_eV": 3.82}, "film": {"formula": "Lu2Si2O7", "space_group": "C2/m", "lattice_lengths_A": [6.701, 8.735, 4.699], "face": "(010)", "cells_in_the_ending": 1, "outer_planes_before_relaxing": "Lu, O₂ at 0.3 Å, Si₂O₃ at 1.7 Å", "on_the_relaxed_bare_face": "each element's outermost atom lies at a depth of 0.0 Å for O, 0.0 Å for Lu and 1.3 Å for Si", "note": "The lattice lengths are the unstrained crystal's, and the bare levels the strained film's.", "hse06_gap_eV": 6.72, "r2scan_rvv10_gap_without_spin_orbit_coupling_eV": 5.47, "spin_orbit_coupling_included": true, "bare_ionisation_energy_eV": 6.57, "bare_electron_affinity_eV": -0.16}, "fit": "3 cells of Lu₂Si₂O₇(010) on 3 of ThS₂(001), with [101] along [100], in 93.5 Å² and 273 atoms; the film is strained by +4.9% and −3.5% in the plane and −0.8% along its normal", "values": {"valence_offset_eV": -2.64, "conduction_offset_eV": 2.44, "work_of_separation_J_per_m2": 1.31, "shortest_distance_across_A": 2.21, "interface_dipole_eV": -1.53, "alignment": "straddling (type I), with the lower conduction edge in ThS₂ and the higher valence edge in ThS₂"}, "standard_errors": {}, "definitions": {"valence_offset_eV": "The film's valence edge less the substrate's.", "conduction_offset_eV": "The film's conduction edge less the substrate's.", "work_of_separation_J_per_m2": "The energy to part the interface into two relaxed slabs, with the film still strained.", "shortest_distance_across_A": "The shortest distance between an atom of the substrate and one of the film.", "interface_dipole_eV": "How far joining raises the film's levels against the substrate's, from where a common vacuum level puts them."}, "search": ["the learned potential PET-MAD, with D3's dispersion, relaxed 32 placings, and has a work of separation of 1.49 J/m² for this one", "ThS₂ ends, before relaxing and in one cell of its face, in S, Th at 0.4 Å, S at 0.8 Å, S at 2.0 Å", "Lu₂Si₂O₇ ends, before relaxing and in one cell of its face, in Lu, O₂ at 0.3 Å, Si₂O₃ at 1.7 Å"], "other_endings": [], "bonding": "shortest distance across 2.21 Å (O–Th, the film's atom first); contacts within 1.17 times their covalent radii and 0.7 Å of both atoms' shortest: O–Th 4.3 per nm² at 2.21–2.42 Å, Lu–S 6.4 per nm² at 2.53–3.23 Å", "structure": {"cell_A": [[0.0, 7.269, 0.0], [-12.856, 0.0, 0.0], [0.0, 0.0, 60.48]], "symbols": "S Th S S Th S S Th S S Th S S Th S S Th S S Th S S Th S S Th S S Th S S Th S S Th S S Th S S Th S S Th S S Th S S Th S S Th S S Th S S Th S S Th S S Th S S Th S S Th S S Th S S Th S S Th S S Th S S Th S S Th S S Th S S Th S S Th S S Th S S Th S S Th S Lu O O Si Si O O O O O Lu Lu O O Si Si O O O O O Lu Lu O O Si Si O O O O O Lu Lu O O Si Si O O O O O Lu Lu O O Si Si O O O O O Lu Lu O O Si Si O O O O O Lu Lu O O Si Si O O O O O Lu Lu O O Si Si O O O O O Lu Lu O O Si Si O O O O O Lu Lu O O Si Si O O O O O Lu Lu O O Si Si O O O O O Lu Lu O O Si Si O O O O O Lu Lu O O Si Si O O O O O Lu Lu O O Si Si O O O O O Lu Lu O O Si Si O O O O O Lu", "substrate_atoms": 108, "positions_from_the_learned_potential_A": [[-7.5, 3.37, 6.96], [-5.36, 1.85, 7.81], [-5.36, 6.24, 7.68], [-7.5, 0.92, 9.27], [-7.51, 5.43, 9.36], [-5.36, 3.48, 10.01], [-5.36, 7.06, 11.45], [-7.5, 1.78, 11.89], [-7.5, 4.65, 12.22], [-5.36, 2.62, 13.43], [-5.36, 5.45, 13.85], [-7.5, 0.21, 14.26], [-7.5, 3.84, 15.71], [-5.36, 1.81, 16.12], [-5.36, 6.25, 16.54], [-7.5, 1.02, 17.74], [-7.5, 5.46, 18.16], [-5.36, 3.43, 18.57], [-5.36, 7.06, 20.02], [-7.5, 1.82, 20.43], [-7.5, 4.65, 20.85], [-5.36, 2.62, 22.06], [-5.36, 5.45, 22.47], [-7.5, 0.21, 22.88], [-7.5, 3.84, 24.34], [-5.36, 1.81, 24.74], [-5.36, 6.25, 25.16], [-7.5, 1.02, 26.37], [-7.54, 5.46, 26.81], [-5.41, 3.44, 27.3], [-5.32, 6.96, 28.44], [-7.63, 1.78, 29.02], [-7.82, 4.53, 29.46], [-5.49, 2.38, 30.82], [-5.47, 5.15, 30.59], [-7.41, 7.04, 31.17], [-3.22, 3.37, 6.96], [-1.08, 1.85, 7.81], [-1.07, 6.24, 7.68], [-3.22, 0.92, 9.27], [-3.22, 5.43, 9.36], [-1.07, 3.48, 10.01], [-1.07, 7.06, 11.45], [-3.21, 1.78, 11.89], [-3.21, 4.65, 12.22], [-1.07, 2.62, 13.43], [-1.07, 5.45, 13.85], [-3.21, 0.21, 14.26], [-3.21, 3.84, 15.71], [-1.07, 1.81, 16.12], [-1.07, 6.25, 16.54], [-3.21, 1.02, 17.74], [-3.21, 5.46, 18.16], [-1.07, 3.43, 18.57], [-1.07, 7.06, 20.02], [-3.21, 1.82, 20.43], [-3.21, 4.65, 20.85], [-1.07, 2.62, 22.06], [-1.07, 5.45, 22.47], [-3.21, 0.21, 22.88], [-3.21, 3.84, 24.34], [-1.07, 1.81, 24.74], [-1.07, 6.25, 25.16], [-3.21, 1.02, 26.37], [-3.22, 5.43, 26.77], [-0.97, 3.45, 27.22], [-1.1, 7.11, 28.49], [-3.25, 1.68, 29.15], [-3.11, 4.42, 29.41], [-0.97, 2.69, 30.87], [-0.91, 5.56, 30.78], [-3.31, 7.02, 31.37], [-11.79, 3.37, 6.96], [-9.65, 1.85, 7.81], [-9.65, 6.24, 7.68], [-11.79, 0.92, 9.27], [-11.79, 5.43, 9.36], [-9.64, 3.48, 10.01], [-9.64, 7.06, 11.45], [-11.78, 1.78, 11.89], [-11.78, 4.65, 12.22], [-9.64, 2.62, 13.43], [-9.64, 5.45, 13.85], [-11.78, 0.21, 14.26], [-11.78, 3.84, 15.71], [-9.64, 1.81, 16.12], [-9.64, 6.25, 16.54], [-11.78, 1.02, 17.74], [-11.78, 5.46, 18.16], [-9.64, 3.43, 18.57], [-9.64, 7.06, 20.02], [-11.78, 1.82, 20.43], [-11.78, 4.65, 20.85], [-9.64, 2.62, 22.06], [-9.64, 5.45, 22.47], [-11.78, 0.21, 22.88], [-11.78, 3.84, 24.34], [-9.64, 1.81, 24.74], [-9.64, 6.25, 25.16], [-11.78, 1.02, 26.37], [-11.75, 5.48, 26.82], [-9.68, 3.4, 27.15], [-9.67, 7.07, 28.56], [-11.73, 1.87, 29.04], [-11.51, 4.65, 29.54], [-9.65, 2.43, 30.83], [-9.64, 5.42, 31.59], [-11.8, 0.09, 31.4], [-11.83, 2.86, 53.52], [-9.62, 7.19, 53.51], [-9.75, 3.37, 53.51], [-8.9, 3.2, 52.16], [-10.48, 0.09, 52.16], [-11.83, 6.49, 52.13], [-8.22, 1.7, 52.02], [-11.15, 1.6, 52.02], [-9.75, 3.6, 50.8], [-9.62, 6.96, 50.79], [-11.83, 2.86, 50.35], [-9.69, 5.28, 49.42], [-7.47, 2.12, 49.01], [-11.9, 1.17, 49.02], [-11.04, 0.76, 47.7], [-8.34, 2.53, 47.69], [-9.69, 1.65, 47.69], [-10.49, 6.49, 47.7], [-8.89, 4.07, 47.7], [-11.86, 1.16, 46.34], [-7.52, 2.13, 46.34], [-9.69, 5.28, 46.05], [-7.54, 0.43, 45.01], [-9.66, 6.97, 44.72], [-9.71, 3.58, 44.72], [-8.89, 3.18, 43.36], [-10.48, 0.11, 43.36], [-11.83, 6.49, 43.36], [-8.35, 1.65, 43.36], [-11.03, 1.64, 43.36], [-9.72, 3.58, 42.01], [-9.66, 6.98, 42.01], [-7.54, 0.43, 41.72], [-9.68, 5.28, 40.68], [-7.52, 2.13, 40.39], [-11.86, 1.16, 40.39], [-11.04, 0.76, 39.03], [-8.34, 2.53, 39.03], [-9.69, 1.65, 39.03], [-10.49, 6.49, 39.03], [-8.89, 4.07, 39.03], [-11.85, 1.12, 37.67], [-7.51, 2.13, 37.68], [-9.67, 5.32, 37.38], [-7.54, 0.46, 36.27], [-9.57, 6.99, 35.99], [-9.59, 3.73, 35.91], [-8.9, 3.41, 34.47], [-10.44, 7.25, 34.63], [-11.82, 6.43, 34.72], [-8.13, 1.94, 34.55], [-10.94, 1.53, 34.63], [-9.96, 3.78, 33.28], [-9.59, 6.76, 33.36], [-6.71, 1.23, 33.11], [-3.26, 5.28, 53.52], [-1.05, 2.34, 53.51], [-1.17, 5.8, 53.51], [-0.32, 5.63, 52.16], [-1.91, 2.51, 52.16], [-3.26, 1.65, 52.13], [-12.5, 4.12, 52.02], [-2.58, 4.02, 52.02], [-1.18, 6.03, 50.8], [-1.05, 2.11, 50.79], [-3.26, 5.28, 50.35], [-1.12, 0.43, 49.42], [-11.76, 4.54, 49.01], [-3.33, 3.59, 49.02], [-2.46, 3.18, 47.7], [-12.62, 4.96, 47.69], [-1.12, 4.07, 47.69], [-1.92, 1.65, 47.7], [-0.32, 6.49, 47.7], [-3.29, 3.58, 46.34], [-11.8, 4.56, 46.34], [-1.11, 0.43, 46.05], [-11.83, 2.86, 45.01], [-1.09, 2.13, 44.72], [-1.14, 6.01, 44.72], [-0.32, 5.6, 43.36], [-1.91, 2.53, 43.36], [-3.26, 1.65, 43.36], [-12.63, 4.07, 43.36], [-2.46, 4.07, 43.36], [-1.14, 6.01, 42.01], [-1.09, 2.13, 42.01], [-11.83, 2.86, 41.72], [-1.11, 0.43, 40.68], [-11.8, 4.55, 40.39], [-3.28, 3.58, 40.39], [-2.46, 3.18, 39.03], [-12.62, 4.96, 39.03], [-1.12, 4.07, 39.03], [-1.92, 1.65, 39.03], [-0.32, 6.49, 39.03], [-3.38, 3.6, 37.75], [-11.74, 4.52, 37.71], [-1.13, 0.48, 37.31], [-11.62, 2.83, 36.34], [-0.87, 2.45, 36.37], [-1.19, 5.93, 35.85], [-0.22, 5.45, 34.6], [-1.78, 2.45, 35.01], [-2.9, 1.42, 35.65], [-12.46, 3.95, 34.61], [-2.6, 3.84, 34.74], [-1.01, 5.54, 33.13], [-1.02, 1.78, 33.78], [-12.03, 2.39, 33.0], [-7.54, 0.44, 53.52], [-5.34, 4.77, 53.51], [-5.46, 0.95, 53.51], [-4.61, 0.78, 52.16], [-6.19, 4.93, 52.16], [-7.54, 4.07, 52.13], [-3.93, 6.54, 52.02], [-6.87, 6.44, 52.02], [-5.46, 1.18, 50.8], [-5.34, 4.54, 50.79], [-7.54, 0.43, 50.35], [-5.4, 2.86, 49.42], [-3.19, 6.96, 49.01], [-7.62, 6.02, 49.02], [-6.75, 5.6, 47.7], [-4.05, 0.11, 47.69], [-5.4, 6.49, 47.69], [-6.2, 4.07, 47.7], [-4.6, 1.64, 47.7], [-7.57, 6.01, 46.34], [-3.23, 6.98, 46.34], [-5.4, 2.86, 46.05], [-3.26, 5.28, 45.01], [-5.37, 4.55, 44.72], [-5.43, 1.16, 44.72], [-4.61, 0.76, 43.36], [-6.19, 4.96, 43.36], [-7.54, 4.07, 43.36], [-4.06, 6.49, 43.36], [-6.74, 6.49, 43.36], [-5.43, 1.16, 42.01], [-5.37, 4.56, 42.01], [-3.26, 5.28, 41.72], [-5.4, 2.86, 40.68], [-3.23, 6.97, 40.39], [-7.57, 6.01, 40.39], [-6.75, 5.6, 39.03], [-4.05, 0.11, 39.03], [-5.4, 6.49, 39.03], [-6.2, 4.07, 39.03], [-4.6, 1.64, 39.03], [-7.57, 6.04, 37.68], [-3.15, 6.87, 37.76], [-5.45, 2.91, 37.34], [-3.19, 5.22, 36.44], [-5.44, 4.51, 35.72], [-5.4, 1.05, 36.26], [-4.3, 0.83, 35.07], [-6.21, 5.14, 34.39], [-7.61, 4.37, 34.09], [-3.88, 6.53, 34.83], [-6.65, 6.72, 34.49], [-4.79, 1.58, 33.77], [-5.32, 4.94, 33.0], [-3.2, 5.31, 33.34]], "relaxed_positions_A": [[-7.5, 3.37, 6.96], [-5.36, 1.85, 7.81], [-5.36, 6.24, 7.68], [-7.5, 0.92, 9.27], [-7.51, 5.43, 9.36], [-5.36, 3.48, 10.01], [-5.36, 7.06, 11.45], [-7.5, 1.78, 11.89], [-7.5, 4.65, 12.22], [-5.36, 2.62, 13.43], [-5.36, 5.45, 13.85], [-7.5, 0.21, 14.26], [-7.5, 3.84, 15.71], [-5.36, 1.81, 16.12], [-5.36, 6.25, 16.54], [-7.5, 1.02, 17.74], [-7.5, 5.46, 18.16], [-5.36, 3.43, 18.57], [-5.36, 7.06, 20.02], [-7.5, 1.82, 20.43], [-7.5, 4.65, 20.85], [-5.36, 2.62, 22.06], [-5.36, 5.45, 22.47], [-7.5, 0.21, 22.88], [-7.5, 3.84, 24.34], [-5.36, 1.81, 24.74], [-5.36, 6.25, 25.16], [-7.5, 1.02, 26.37], [-7.52, 5.44, 26.78], [-5.39, 3.43, 27.26], [-5.32, 6.99, 28.48], [-7.64, 1.77, 29.05], [-7.79, 4.53, 29.45], [-5.48, 2.42, 30.85], [-5.46, 5.21, 30.64], [-7.42, 7.06, 31.22], [-3.22, 3.37, 6.96], [-1.08, 1.85, 7.81], [-1.07, 6.24, 7.68], [-3.22, 0.92, 9.27], [-3.22, 5.43, 9.36], [-1.07, 3.48, 10.01], [-1.07, 7.06, 11.45], [-3.21, 1.78, 11.89], [-3.21, 4.65, 12.22], [-1.07, 2.62, 13.43], [-1.07, 5.45, 13.85], [-3.21, 0.21, 14.26], [-3.21, 3.84, 15.71], [-1.07, 1.81, 16.12], [-1.07, 6.25, 16.54], [-3.21, 1.02, 17.74], [-3.21, 5.46, 18.16], [-1.07, 3.43, 18.57], [-1.07, 7.06, 20.02], [-3.21, 1.82, 20.43], [-3.21, 4.65, 20.85], [-1.07, 2.62, 22.06], [-1.07, 5.45, 22.47], [-3.21, 0.21, 22.88], [-3.21, 3.84, 24.34], [-1.07, 1.81, 24.74], [-1.07, 6.25, 25.16], [-3.21, 1.02, 26.37], [-3.22, 5.42, 26.75], [-0.99, 3.45, 27.21], [-1.09, 7.12, 28.53], [-3.24, 1.7, 29.15], [-3.14, 4.44, 29.41], [-0.96, 2.71, 30.87], [-0.92, 5.56, 30.79], [-3.3, 7.03, 31.41], [-11.79, 3.37, 6.96], [-9.65, 1.85, 7.81], [-9.65, 6.24, 7.68], [-11.79, 0.92, 9.27], [-11.79, 5.43, 9.36], [-9.64, 3.48, 10.01], [-9.64, 7.06, 11.45], [-11.78, 1.78, 11.89], [-11.78, 4.65, 12.22], [-9.64, 2.62, 13.43], [-9.64, 5.45, 13.85], [-11.78, 0.21, 14.26], [-11.78, 3.84, 15.71], [-9.64, 1.81, 16.12], [-9.64, 6.25, 16.54], [-11.78, 1.02, 17.74], [-11.78, 5.46, 18.16], [-9.64, 3.43, 18.57], [-9.64, 7.06, 20.02], [-11.78, 1.82, 20.43], [-11.78, 4.65, 20.85], [-9.64, 2.62, 22.06], [-9.64, 5.45, 22.47], [-11.78, 0.21, 22.88], [-11.78, 3.84, 24.34], [-9.64, 1.81, 24.74], [-9.64, 6.25, 25.16], [-11.78, 1.02, 26.37], [-11.75, 5.46, 26.79], [-9.67, 3.4, 27.15], [-9.66, 7.08, 28.6], [-11.7, 1.86, 29.07], [-11.53, 4.65, 29.52], [-9.65, 2.44, 30.88], [-9.66, 5.41, 31.6], [-11.83, 0.07, 31.47], [-11.83, 2.87, 53.5], [-9.63, 7.2, 53.49], [-9.75, 3.38, 53.49], [-8.9, 3.21, 52.14], [-10.48, 0.1, 52.14], [-11.83, 6.5, 52.11], [-8.22, 1.7, 52.0], [-11.15, 1.6, 52.0], [-9.75, 3.61, 50.77], [-9.63, 6.97, 50.77], [-11.83, 2.86, 50.32], [-9.69, 5.29, 49.4], [-7.48, 2.12, 48.99], [-11.9, 1.18, 48.99], [-11.04, 0.77, 47.67], [-8.34, 2.54, 47.67], [-9.69, 1.65, 47.67], [-10.49, 6.5, 47.67], [-8.89, 4.07, 47.67], [-11.86, 1.17, 46.32], [-7.52, 2.14, 46.31], [-9.69, 5.29, 46.02], [-7.55, 0.44, 44.99], [-9.66, 6.98, 44.69], [-9.72, 3.59, 44.7], [-8.9, 3.19, 43.34], [-10.48, 0.12, 43.34], [-11.83, 6.5, 43.34], [-8.35, 1.65, 43.34], [-11.03, 1.65, 43.34], [-9.72, 3.59, 41.99], [-9.66, 6.99, 41.98], [-7.55, 0.44, 41.69], [-9.69, 5.29, 40.66], [-7.52, 2.14, 40.36], [-11.86, 1.17, 40.36], [-11.04, 0.77, 39.01], [-8.34, 2.54, 39.01], [-9.69, 1.65, 39.01], [-10.49, 6.5, 39.01], [-8.89, 4.07, 39.01], [-11.86, 1.14, 37.66], [-7.49, 2.13, 37.67], [-9.67, 5.33, 37.37], [-7.54, 0.47, 36.29], [-9.55, 6.99, 36.0], [-9.6, 3.74, 35.94], [-8.9, 3.41, 34.5], [-10.44, 7.25, 34.66], [-11.84, 6.44, 34.8], [-8.14, 1.94, 34.58], [-10.95, 1.54, 34.64], [-9.96, 3.78, 33.31], [-9.61, 6.73, 33.38], [-6.7, 1.23, 33.17], [-3.26, 5.29, 53.5], [-1.06, 2.35, 53.49], [-1.18, 5.8, 53.49], [-0.33, 5.63, 52.14], [-1.91, 2.52, 52.14], [-3.26, 1.66, 52.11], [-12.51, 4.13, 52.0], [-2.58, 4.03, 52.0], [-1.18, 6.03, 50.77], [-1.06, 2.12, 50.77], [-3.26, 5.29, 50.32], [-1.12, 0.44, 49.4], [-11.76, 4.55, 48.99], [-3.33, 3.6, 48.99], [-2.47, 3.19, 47.67], [-12.63, 4.96, 47.67], [-1.12, 4.08, 47.67], [-1.92, 1.65, 47.67], [-0.32, 6.5, 47.67], [-3.29, 3.59, 46.32], [-11.81, 4.56, 46.31], [-1.12, 0.44, 46.02], [-11.83, 2.86, 44.99], [-1.09, 2.14, 44.69], [-1.15, 6.01, 44.7], [-0.33, 5.61, 43.34], [-1.91, 2.54, 43.34], [-3.26, 1.65, 43.34], [-12.63, 4.08, 43.34], [-2.46, 4.07, 43.34], [-1.15, 6.01, 41.99], [-1.09, 2.14, 41.98], [-11.83, 2.86, 41.69], [-1.12, 0.44, 40.66], [-11.81, 4.56, 40.36], [-3.29, 3.59, 40.36], [-2.47, 3.19, 39.01], [-12.63, 4.96, 39.01], [-1.12, 4.08, 39.01], [-1.92, 1.65, 39.01], [-0.32, 6.5, 39.01], [-3.4, 3.6, 37.73], [-11.72, 4.52, 37.7], [-1.14, 0.49, 37.3], [-11.63, 2.84, 36.35], [-0.85, 2.43, 36.37], [-1.21, 5.93, 35.89], [-0.23, 5.45, 34.64], [-1.79, 2.45, 35.03], [-2.88, 1.39, 35.67], [-12.46, 3.95, 34.64], [-2.62, 3.84, 34.79], [-1.04, 5.54, 33.19], [-1.02, 1.82, 33.79], [-12.04, 2.4, 33.05], [-7.55, 0.44, 53.5], [-5.34, 4.77, 53.49], [-5.46, 0.96, 53.49], [-4.61, 0.79, 52.14], [-6.2, 4.94, 52.14], [-7.55, 4.08, 52.11], [-3.94, 6.55, 52.0], [-6.87, 6.45, 52.0], [-5.47, 1.19, 50.77], [-5.34, 4.54, 50.77], [-7.55, 0.44, 50.32], [-5.4, 2.86, 49.4], [-3.19, 6.97, 48.99], [-7.62, 6.02, 48.99], [-6.75, 5.61, 47.67], [-4.06, 0.12, 47.67], [-5.41, 6.5, 47.67], [-6.21, 4.08, 47.67], [-4.6, 1.65, 47.67], [-7.58, 6.01, 46.32], [-3.24, 6.99, 46.31], [-5.4, 2.86, 46.02], [-3.26, 5.29, 44.99], [-5.38, 4.56, 44.69], [-5.43, 1.17, 44.7], [-4.61, 0.77, 43.34], [-6.2, 4.96, 43.34], [-7.55, 4.08, 43.34], [-4.06, 6.5, 43.34], [-6.75, 6.5, 43.34], [-5.43, 1.17, 41.99], [-5.38, 4.56, 41.98], [-3.26, 5.29, 41.69], [-5.4, 2.86, 40.66], [-3.24, 6.98, 40.36], [-7.57, 6.01, 40.36], [-6.75, 5.61, 39.01], [-4.06, 0.12, 39.01], [-5.41, 6.5, 39.01], [-6.21, 4.08, 39.01], [-4.6, 1.65, 39.01], [-7.59, 6.06, 37.67], [-3.15, 6.88, 37.75], [-5.45, 2.91, 37.34], [-3.2, 5.23, 36.46], [-5.44, 4.51, 35.76], [-5.41, 1.06, 36.28], [-4.3, 0.82, 35.11], [-6.21, 5.15, 34.44], [-7.61, 4.37, 34.13], [-3.89, 6.52, 34.86], [-6.66, 6.73, 34.53], [-4.8, 1.57, 33.8], [-5.31, 4.96, 33.05], [-3.2, 5.3, 33.38]], "largest_force_eV_per_A": 0.029}, "run_times": ["structure search with the learned potential PET-MAD and D3 (273 atoms): 949 s on 16 vCPUs (AMD EPYC).", "r²SCAN+rVV10 potentials and edges of a bulk crystal in our DFT code (12 atoms): 7 s on 16 vCPUs (AMD EPYC).", "HSE06 band edges of a bulk crystal in our DFT code (12 atoms): 9 s on 16 vCPUs (AMD EPYC).", "r²SCAN+rVV10 potentials and edges of a bulk crystal in our DFT code (11 atoms): 4 s on 16 vCPUs (AMD EPYC).", "HSE06 band edges of a bulk crystal in our DFT code (11 atoms): 17 s on 16 vCPUs (AMD EPYC).", "r²SCAN+rVV10 relaxation of a slab in our DFT code, 2 runs (165 to 273 atoms): 852 to 5,028 s each on 16 vCPUs (Intel Xeon).", "r²SCAN+rVV10 single point of a slab in our DFT code (273 atoms): 1,119 s on 60 vCPUs (Intel Xeon).", "r²SCAN+rVV10 relaxation of a slab in our DFT code (108 atoms): 124 s on 16 vCPUs (Intel Xeon).", "r²SCAN+rVV10 single point of a slab in our DFT code (108 atoms): 90 s on 16 vCPUs (Intel Xeon).", "r²SCAN+rVV10 single point of a slab in our DFT code (165 atoms): 573 s on 16 vCPUs (Intel Xeon)."]}